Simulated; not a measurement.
{"property": "local vibrational modes of a defect", "host": "bixbyite In₂O₃", "formula": "In2O3", "defect": "Mo on a site of In paired with an interstitial O", "symbol": "Mo_In–O_i", "charge": "+1", "space_group_of_the_host": "Ia-3", "series": ["Local modes of an interstitial O paired with another defect, in bixbyite In₂O₃", "Local modes of Mo_In–O_i in bixbyite In₂O₃, by charge", "Local modes of Mo_In–O_i(+1) across hosts"], "method": "Every value is calculated by DFT, and not measured, in the plane-wave PAW program VASP 6.6.1, and is in the meta-GGA r²SCAN unless it's under another method's name. The cell has 80 sites, on the lattice of r²SCAN in our DFT code, with one mean-value k-point, a cutoff of 500 eV and the PAW files In_d, Mo_sv_GW and O_GW_new. Its charge has a uniform background, and its forces no correction for that. Each run began with a rough one in PBEsol, from neutral atoms, whose mismatch in charge can set off a BRMIX warning there. The form and spin that it starts from were the lowest at this charge in HSE06, in a search of many sites, shapes and spins in our DFT code, on an earlier build, in which this charge is stable for some Fermi levels. That leaves out states whose carrier spreads into the host's bands. Such a search misses a lower form in about 4% of cases. r²SCAN relaxed that start, and moved the light atom (O#1) by ±0.02 Å along three axes. The other force constants began as the perfect supercell's in r²SCAN, with guessed springs for new bonds. Those that a local mode needs were then calculated, by further moves along it, until at least 95% of it lay along calculated moves. That analysis is by our own code. To compare methods, the screened hybrid HSE06 and the GGAs PBEsol and RPBE were each set to relax the defect in that cell, and to move it there along the highest of those modes, up to three (only the highest of a degenerate set), allowing for a small change in their shape. All keep that one lattice. Each method's own would change its values. There is no dispersion term, spin–orbit coupling, temperature or zero-point expansion of the lattice.", "lab_check": "For modes of heavier atoms, r²SCAN passed a check against 45 measured lines in semiconductors, with none in an oxide. It found no mode for one. Its harmonic values of the rest were 2.0% off on average and 9% at worst, and its changes between defects in one host were 8% off, with the right sign in 269 of the 270 that were over 3%. HSE06 was about 2% off, and PBEsol and RPBE 3 to 4% too low. Over both H and heavier atoms, 45 isotope shifts were 4.6% off. Most of the measured lines were read in abstracts, reviews and tables, and no mode in a gap of the host's bands was among them.", "known_error": "In 95 defects in oxides, nitrides and other crystals with wide gaps, a cell of about twice this size changed local modes by 0.5% on average and 2.6% at most, but for one that relaxed otherwise. A 2×2×2 k-mesh changed those of about 120 defects by 0.2% on average and 3% at most. Harder PAW files at 950 eV changed 115 defects' modes by 0.5% on average and 7% at most. Moving every atom changed three defects' by at most 0.2%. A mode near a band's edge can count as local in one cell and not in another, and one can be missed if it's weakly localised, above all in a gap, or if it lies mostly on a displaced neighbour. Under 1,000 cm⁻¹ HSE06's values, which come from its forces, are now and then rough. ", "definitions": "A local mode here lies outside the perfect crystal's phonon bands (over 1% above their top, or in a gap and 2.5% clear of them), and has at least 30% of its kinetic energy on the light atoms and their neighbours. The defect's other atoms may have modes of their own, which are given apart, and only where they were calculated and lie over 2% above the bands. The point group is that of the atoms within about 3 Å of the defect, to 0.05 Å. Modes that it makes degenerate are given as one, at their mean, since the cell's shape and its k-points can split them, and can lower the point group too. Wavenumbers are harmonic unless they're called anharmonic, and are for each element's commonest isotope. Whether a mode shows in infrared absorption or Raman scattering isn't calculated. A light atom's force constants and own wavenumbers are with every other atom held, along its three principal axes, and aren't lines of a spectrum. Its quartiles are those of the wavenumbers among which its kinetic energy along that axis is shared once all atoms move. Inside the host's bands these are rough, since they rest mostly on the perfect crystal's force constants, and are no sharp lines. A small v is a vacancy.", "notes": ["The perfect host's force constants were calculated with the PAW file In_d_GW in place of In_d."], "structure_in_r²SCAN": {"shape": "One O lies between the sites, with 1 Mo at 1.79 Å, 2 In at 2.21 to 2.34 Å and 5 O at 2.31 to 2.77 Å. One Mo lies 0.31 Å from a 6-fold site of In, with 7 O at 1.79 to 2.43 Å. Those two atoms are 1.79 Å apart. Of the host's other atoms, these have drawn apart: O–In from 2.21 to 3.12 Å.", "point_group": "C1", "atoms_Å": {"O#1": "0.000 0.000 0.000", "Mo#2": "-0.990 -1.410 0.500", "In#3": "1.760 1.033 0.855", "O#4": "-2.070 -0.391 -0.957", "In#5": "-0.765 1.241 -1.826", "O#6": "-0.017 -1.226 2.067", "O#7": "0.836 2.282 -0.588", "O#8": "0.281 -2.545 -0.312", "In#9": "-3.459 -1.653 -1.921", "O#10": "0.286 4.917 -0.924", "O#11": "-2.339 -0.285 1.679"}, "largest_force_left_eV/Å": 0.005}, "electrons_in_r²SCAN": {"net_spin_μB": 0, "least_gap_within_one_spin_at_the_k_point_eV": 2.12, "energies_of_other_net_spins_above_it_unrelaxed_eV": {"2 μB": 1.97}}, "top_of_the_host's_phonon_bands_in_r²SCAN": "628 cm⁻¹, from the force constants of a perfect cell of 160 sites. Those lack the long-range field of the longest longitudinal optical waves, which may lie higher, or in a gap. Without that field a gap among the optical bands can also close, and a mode in it then isn't listed.", "local_modes": [{"r²SCAN_wavenumber_cm⁻¹": 838, "degeneracy": 1, "lies": "33% above the host's phonon bands", "motion": "It mainly stretches Mo#2–O#1.", "shares_of_its_kinetic_energy": {"O#1": 0.58, "O#6": 0.2, "O#8": 0.06, "Mo#2": 0.05, "O#4": 0.03, "O#7": 0.03}, "moves_for_a_longest_of_1": {"O#1": "-0.57 -0.78 0.25", "Mo#2": "0.09 0.08 0.00", "O#4": "0.18 -0.06 0.15", "O#6": "-0.29 0.03 -0.51", "O#7": "0.04 0.20 -0.11", "O#8": "-0.20 0.22 0.14", "O#11": "0.09 -0.08 -0.06"}, "changes_of_bonds_with_those_moves": {"O#1–Mo#2": -1.11, "O#1–In#3": 0.73, "O#1–O#4": -0.75, "O#1–In#5": 0.42, "O#1–O#6": -1.07, "O#1–O#7": 1.19, "O#1–O#8": -0.94}, "direction_of_O#1's_move": "17° from a ⟨110⟩ direction", "isotopes_in_r²SCAN": [{"change": "¹⁸O in place of ¹⁶O at O#1", "wavenumber_cm⁻¹": 812, "shift_cm⁻¹": -25.5}, {"change": "¹⁸O in place of ¹⁶O at O#6", "wavenumber_cm⁻¹": 830, "shift_cm⁻¹": -8.0}], "by_method_cm⁻¹": {"r²SCAN": 838, "HSE06": 870, "PBEsol": 813, "RPBE": 818}, "methods'_range_as_%_of_their_mean": 6.9}, {"r²SCAN_wavenumber_cm⁻¹": 719, "degeneracy": 1, "lies": "15% above the host's phonon bands", "shares_of_its_kinetic_energy": {"O#6": 0.44, "O#1": 0.16, "O#7": 0.11, "O#4": 0.05, "O#8": 0.04, "Mo#2": 0.04}, "moves_for_a_longest_of_1": {"O#1": "-0.48 -0.37 -0.07", "Mo#2": "-0.03 0.07 -0.10", "O#4": "0.27 0.16 0.12", "O#6": "0.58 -0.11 0.81", "O#7": "0.08 0.39 -0.30", "O#8": "0.20 -0.21 -0.12", "O#10": "0.05 -0.01 0.02", "O#11": "-0.13 0.09 0.05"}, "changes_of_bonds_with_those_moves": {"O#1–Mo#2": -0.6, "O#1–In#3": 0.58, "O#1–O#4": -0.83, "O#1–O#6": 0.62, "O#1–O#7": 0.93}, "isotopes_in_r²SCAN": [{"change": "¹⁸O in place of ¹⁶O at O#1", "wavenumber_cm⁻¹": 712, "shift_cm⁻¹": -7.6}, {"change": "¹⁸O in place of ¹⁶O at O#6", "wavenumber_cm⁻¹": 703, "shift_cm⁻¹": -16.9}], "by_method_cm⁻¹": {"r²SCAN": 719, "HSE06": 727, "PBEsol": 700, "RPBE": 710}, "methods'_range_as_%_of_their_mean": 3.9}, {"r²SCAN_wavenumber_cm⁻¹": 677, "degeneracy": 1, "lies": "8% above the host's phonon bands", "motion": "It's mostly a motion of other atoms, with under a tenth of its kinetic energy on O#1.", "shares_of_its_kinetic_energy": {"O#8": 0.26, "O#4": 0.23, "O#7": 0.16, "O#1": 0.05, "Mo#2": 0.03, "O#6": 0.02}, "moves_for_a_longest_of_1": {"O#1": "0.22 -0.14 0.35", "Mo#2": "-0.02 0.11 0.07", "O#4": "-0.72 -0.47 -0.38", "O#6": "-0.12 0.09 -0.27", "O#7": "0.14 0.57 -0.54", "O#8": "0.66 -0.66 -0.35", "In#9": "0.03 0.03 0.03", "O#10": "0.09 0.10 0.02", "O#11": "-0.11 0.02 0.10"}, "changes_of_bonds_with_those_moves": {"O#1–Mo#2": -0.14, "O#1–In#3": -0.25, "O#1–O#4": 1.2, "O#1–In#5": 0.42, "O#1–O#6": -0.64, "O#1–O#7": 0.83, "O#1–O#8": 0.64}, "isotopes_in_r²SCAN": [{"change": "¹⁸O in place of ¹⁶O at O#1", "wavenumber_cm⁻¹": 676, "shift_cm⁻¹": -1.3}], "by_method_cm⁻¹": {"r²SCAN": 677, "HSE06": 685, "PBEsol": 658, "RPBE": 670}, "methods'_range_as_%_of_their_mean": 4.1}, {"r²SCAN_wavenumber_cm⁻¹": 668, "degeneracy": 1, "lies": "6% above the host's phonon bands", "motion": "It's mostly a motion of other atoms, with under a tenth of its kinetic energy on O#1.", "shares_of_its_kinetic_energy": {"O#4": 0.29, "O#8": 0.22, "O#1": 0.08, "O#6": 0.06, "O#10": 0.05, "O#7": 0.03, "Mo#2": 0.03}, "moves_for_a_longest_of_1": {"O#1": "0.35 -0.21 0.33", "Mo#2": "0.06 -0.06 -0.10", "O#4": "-0.80 -0.52 -0.30", "O#6": "0.31 0.04 0.32", "O#7": "0.07 0.26 -0.22", "O#8": "-0.53 0.62 0.30", "O#10": "0.11 -0.39 0.04", "O#11": "-0.04 0.00 0.04"}, "changes_of_bonds_with_those_moves": {"O#1–In#3": -0.32, "O#1–O#4": 1.34, "O#1–In#5": 0.5, "O#1–O#6": -0.14, "O#1–O#7": 0.47, "O#1–O#8": -0.92}, "isotopes_in_r²SCAN": [{"change": "¹⁸O in place of ¹⁶O at O#1", "wavenumber_cm⁻¹": 665, "shift_cm⁻¹": -3.0}]}, {"r²SCAN_wavenumber_cm⁻¹": 654, "degeneracy": 1, "lies": "4% above the host's phonon bands, but so near them that the longest longitudinal optical waves, which the cell lacks, may reach it", "motion": "It's mostly a motion of other atoms, with under a tenth of its kinetic energy on O#1.", "shares_of_its_kinetic_energy": {"O#7": 0.24, "O#10": 0.2, "O#4": 0.07, "O#1": 0.07, "O#8": 0.02}, "moves_for_a_longest_of_1": {"O#1": "0.14 0.37 -0.33", "Mo#2": "-0.02 -0.10 0.04", "In#3": "0.04 -0.03 0.04", "O#4": "0.35 0.39 0.10", "O#6": "-0.18 -0.02 -0.15", "O#7": "0.04 0.64 -0.76", "O#8": "-0.15 0.24 0.13", "O#10": "0.47 -0.73 0.25", "O#11": "0.05 0.02 -0.07"}, "changes_of_bonds_with_those_moves": {"O#1–Mo#2": 0.56, "O#1–In#3": -0.13, "O#1–O#4": -0.36, "O#1–In#5": -0.41, "O#1–O#6": 0.36, "O#1–O#7": 0.32}, "isotopes_in_r²SCAN": [{"change": "¹⁸O in place of ¹⁶O at O#1", "wavenumber_cm⁻¹": 651, "shift_cm⁻¹": -2.8}]}, {"r²SCAN_wavenumber_cm⁻¹": 278, "degeneracy": 1, "lies": "in the gap between the host's phonon bands, from 259 to 290 cm⁻¹", "motion": "It's mostly a motion of other atoms, with under a tenth of its kinetic energy on O#1.", "shares_of_its_kinetic_energy": {"Mo#2": 0.17, "O#1": 0.08, "O#11": 0.07, "In#9": 0.06, "O#4": 0.06, "O#8": 0.05, "In#3": 0.04, "O#6": 0.02}, "moves_for_a_longest_of_1": {"O#1": "-0.86 -0.02 -0.51", "Mo#2": "-0.33 -0.44 -0.22", "In#3": "0.20 0.15 0.04", "O#4": "-0.71 0.36 -0.36", "O#6": "0.19 0.29 -0.38", "O#7": "0.24 0.15 0.25", "O#8": "0.59 -0.14 0.53", "In#9": "0.26 -0.06 0.20", "O#10": "-0.22 -0.02 -0.06", "O#11": "-0.38 -0.80 -0.30"}, "changes_of_bonds_with_those_moves": {"O#1–Mo#2": 0.12, "O#1–In#3": 1.14, "O#1–O#4": -0.25, "O#1–In#5": -0.63, "O#1–O#7": 0.34, "O#1–O#8": 0.15}, "isotopes_in_r²SCAN": [{"change": "¹⁸O in place of ¹⁶O at O#1", "wavenumber_cm⁻¹": 276, "shift_cm⁻¹": -1.3}]}], "light_atoms_in_r²SCAN": [{"atom": "O#1", "neighbours_Å": {"Mo#2": 1.794, "In#3": 2.213, "O#4": 2.313, "In#5": 2.336, "O#6": 2.404, "O#7": 2.5, "O#8": 2.58}, "principal_axes": [{"axis": "-0.60 -0.77 0.23", "force_constant_eV/Å²": 31.6, "own_wavenumber_cm⁻¹": 733, "quartiles_cm⁻¹": [650, 840, 840]}, {"axis": "0.57 -0.21 0.79", "force_constant_eV/Å²": 13.8, "own_wavenumber_cm⁻¹": 484, "quartiles_cm⁻¹": [310, 490, 590]}, {"axis": "-0.56 0.60 0.56", "force_constant_eV/Å²": 4.58, "own_wavenumber_cm⁻¹": 279, "quartiles_cm⁻¹": [180, 230, 260]}]}], "bonds_by_method_Å": {"O#1–Mo#2": {"r²SCAN": 1.794, "HSE06": 1.765, "PBEsol": 1.806, "RPBE": 1.81}}, "host_crystal": {"primitive_cell_Å": ["5.0785 5.0785 5.0785", "5.0785 -5.0785 -5.0785", "-5.0785 5.0785 -5.0785"], "supercell_matrices": {"80 sites": [[1, 0, 1], [0, 1, 1], [-1, -1, 0]]}}, "run_times": ["r²SCAN relaxation, force constants and local modes, in VASP, in the small cell (81 atoms): 6,710 s on 16 vCPUs (AMD EPYC).", "HSE06 relaxation and displacements, in VASP, in the small cell (81 atoms): 9,123 s on 32 vCPUs (AMD EPYC).", "PBEsol relaxation and displacements, in VASP, in the small cell (81 atoms): 1,059 s on 16 vCPUs (AMD EPYC).", "RPBE relaxation and displacements, in VASP, in the small cell (81 atoms): 843 s on 16 vCPUs (AMD EPYC).", "r²SCAN single point at another spin, in VASP, in the small cell (81 atoms): 251 s on 16 vCPUs (AMD EPYC)."]}